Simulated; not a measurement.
{"step": "HfCpCl2* → HfCpCl* + Cl*", "abbreviations": {"Cp": "cyclopentadienyl, C5H5"}, "face": "HfN(100)", "method": "r²SCAN+rVV10 single points in two plane-wave PAW programs, our DFT code and VASP 6.6.1 (at 600 eV, mostly on its GW or hard potentials, with real-space projectors and from a rough start in RPBE), on a saddle and the minima on its two sides, as rev-vdW-DF2 made them from a learned potential's path. They share the slab of 80 atoms, the k-mesh and the smearing. Both values are without spin, so that they can be compared. rev-vdW-DF2 found no moment at the saddle, though r²SCAN may have a lower, magnetic state. The minima needn't be the lowest states of the reactants and products, and a star marks what is adsorbed. This tests the programs, and says nothing of the functional's own error.", "bonded": {"before": "Hf to 4 Hf and 1 N; Cl to 1 Hf (×2)", "top": "Hf to 4 Hf and 1 N; C to 1 Hf; Cl to 1 Hf (×2)", "after": "Hf to 4 Hf and 1 N; C to 1 Hf; Cl to 1 Hf (×2)"}, "top_above_the_minimum_before_it_eV": {"our DFT code": 0.441, "VASP": 0.457, "difference": "0.016 eV, 3.6% of their mean size"}, "top_above_the_minimum_after_it_eV": {"our DFT code": 0.484, "VASP": 0.485, "difference": "0.001 eV, 0.2% of their mean size"}, "run_times": ["r²SCAN+rVV10 single point on a slab in our DFT code, with a search for lower electronic states, 3 runs (93 atoms): 265 to 467 s each on 16 vCPUs (AMD EPYC, Intel Xeon)."]}